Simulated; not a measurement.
{"formula": "Ga4AlSb5", "space_group": "R3m", "property": "Seebeck coefficient against doping and temperature", "of": {"carriers": "electrons"}, "method": {"name": "Boltzmann equation at a constant relaxation time, on HSE06's bands with spin–orbit coupling, as our own script fitted them to its levels and r²SCAN's", "program": "The DFT code and BoltzTraP2 26.3.1", "known_error": "In our tests on 16 doped crystals with gaps under 1 eV in r²SCAN, it missed 66 measured coefficients by 20 μV/K in the median, and nine in ten by under 70. Our checks add no k-points between the lines that a note describes, so a value can occasionally be off by several times what they show, above all where many bands cross near an edge, as in a supercell."}, "notes": ["Each mass is that of one parabolic band with as many electrons and the same conductivity or Seebeck coefficient. Those are of the electrons alone, and count the undoped crystal's own among them.", "The values without an axis are for grains of all orientations side by side.", "While one sign of carrier conducts, the coefficient depends on how the relaxation time changes with energy, and not on its length. The second set of values has scattering in proportion to the density of states, which in doped crystals missed measurements by more, nearly always falling short, and sometimes had the wrong sign.", "Doping only moves the Fermi level in the static crystal's bands, which is crude at 10²¹ per cm³. Phonon drag and polarons are left out, and whether the crystal can be so doped or so heated isn't calculated.", "The remaining notes are on the crystal's structure and ground state.", "Without spin–orbit coupling, a narrow gap in r²SCAN+rVV10 of a compound of Sb, Te, Hg or Tl can be too wide as well as too narrow.", "With spin–orbit coupling a gap in r²SCAN+rVV10 is usually too narrow, so it needn't be nearer the real one than the gap without."], "caution": "Some of these results are doubtful; see the notes after them.", "structure": {"cell": {"a": 4.325, "c": 52.961}, "sites": [["Ga", "3a", 0, 0, 0], ["Ga", "3a", 0, 0, 0.2004], ["Ga", "3a", 0, 0, 0.3998], ["Ga", "3a", 0, 0, 0.6002], ["Al", "3a", 0, 0, 0.8], ["Sb", "3a", 0, 0, 0.0499], ["Sb", "3a", 0, 0, 0.2503], ["Sb", "3a", 0, 0, 0.4498], ["Sb", "3a", 0, 0, 0.6501], ["Sb", "3a", 0, 0, 0.8504]], "relaxed_in": "r²SCAN+rVV10", "starting_structure": "a guess, made by putting other elements into another crystal's structure, and relaxing or resizing it with learned potentials"}, "values": {"net_doping_per_cm3": [1e+18, 1e+19, 1e+20, 1e+21], "seebeck_coefficient_microvolt_per_K": {"300 K": [-176, -149, -80, null], "600 K": [-408, -265, -141, null], "900 K": [-519, -352, -193, null]}, "seebeck_coefficient_with_scattering_by_density_of_states_microvolt_per_K": {"300 K": [-88, 37, -33, null], "600 K": [-212, -49, -20, null], "900 K": [-312, -133, -31, null]}, "seebeck_coefficient_by_axis_microvolt_per_K": {"a": {"300 K": [-184, -147, -75, null], "600 K": [-407, -260, -138, null], "900 K": [-518, -349, -192, null]}, "c": {"300 K": [-155, -161, -91, null], "600 K": [-411, -282, -149, null], "900 K": [-522, -361, -195, null]}}, "conductivity_over_relaxation_time_1e18_per_ohm_m_s": {"300 K": [0.38, 2.4, 18, null], "600 K": [0.24, 2.1, 16, null], "900 K": [0.19, 1.7, 15, null]}, "conductivity_over_relaxation_time_by_axis_1e18_per_ohm_m_s": {"a": {"300 K": [0.43, 2.9, 19, null], "600 K": [0.27, 2.4, 18, null], "900 K": [0.21, 1.9, 17, null]}, "c": {"300 K": [0.29, 1.3, 14, null], "600 K": [0.17, 1.4, 13, null], "900 K": [0.14, 1.3, 12, null]}}, "undoped_seebeck_coefficient_microvolt_per_K": {"600 K": -404, "900 K": -279}, "undoped_seebeck_coefficient_with_scattering_by_density_of_states_microvolt_per_K": {"600 K": -621, "900 K": -397}, "undoped_seebeck_coefficient_by_axis_microvolt_per_K": {"a": {"600 K": -449, "900 K": -309}, "c": {"600 K": -279, "900 K": -198}}, "undoped_conductivity_over_relaxation_time_1e18_per_ohm_m_s": {"600 K": 0.0017, "900 K": 0.043}, "undoped_conductivity_over_relaxation_time_by_axis_1e18_per_ohm_m_s": {"a": {"600 K": 0.0018, "900 K": 0.047}, "c": {"600 K": 0.0013, "900 K": 0.035}}, "undoped_carriers_of_each_sign_per_cm3": {"600 K": 5000000000000000.0, "900 K": 1.7e+17}, "fermi_level_above_the_conduction_band_bottom_eV": {"300 K": [0.04, 0.15, 0.27, null], "600 K": [-0.05, 0.08, 0.25, null], "900 K": [-0.18, 0.0, 0.21, null]}, "conductivity_mass_in_electron_masses": {"300 K": [0.074, 0.12, 0.16, null], "600 K": [0.12, 0.14, 0.17, null], "900 K": [0.16, 0.16, 0.19, null]}, "seebeck_mass_in_electron_masses": {"300 K": [0.078, 0.28, 0.6, null], "600 K": [0.26, 0.38, 0.6, null], "900 K": [0.47, 0.51, 0.65, null]}, "highest_power_factor_over_relaxation_time_1e10_W_per_m_K2_s": {"300 K": 12, "600 K": 34, "900 K": 74}, "doping_at_that_power_factor_per_cm3": {"300 K": 6e+19, "600 K": 7e+20, "900 K": 8e+20}, "seebeck_coefficient_at_that_power_factor_microvolt_per_K": {"300 K": -102, "600 K": -65, "900 K": -94}, "with_a_coefficient_of_at_least_100_microvolt_per_K": {"highest_power_factor_over_relaxation_time_1e10_W_per_m_K2_s": {"600 K": 33, "900 K": 71}, "doping_at_that_power_factor_per_cm3": {"600 K": 1e+20, "900 K": 6e+20}, "seebeck_coefficient_at_that_power_factor_microvolt_per_K": {"600 K": -124, "900 K": -101}}, "gap_of_these_bands_eV": 0.76}, "ground_state": {"method": "r²SCAN+rVV10", "program": "dft", "energy_above_hull_meV_per_atom": 1, "magnetic_order": "none"}, "notes_on_the_results": {"notes": ["The bands are r²SCAN's, corrected by a fit to HSE06's own levels at 34 k-points. Near the edges the fit misses a point that is left out of it by about 4 meV, on average.", "The bands have a gap of 0.76 eV, against a gap of 0.41 eV in r²SCAN with spin–orbit coupling. HSE06 was made self-consistent on a thin k-mesh, which can widen a narrow gap by about 0.05 eV.", "The sums count the calculated bands' states within 1.2 eV of the band edges, with BoltzTraP2's limit on the Fermi function's argument (fd._FD_XMAX) set to 60. For the second set, our script finds the mean squared velocity at each energy in bins of 0.005 meV, on up to eight randomly shifted k-meshes.", "BoltzTraP2 interpolated the bands from 1,148 k-points that symmetry leaves distinct, and misses further points near the edges by about 1 meV. The crystal's lattice planes lie up to 17.7 Å apart, so each k-point near a band edge was put on a line of 16 across the zone, at right angles to those planes. As a check, the sums were repeated with lines of half as many, and with a Fourier series that is smoother from one line to the next, each time with other random shifts. That changes the given tables of Seebeck coefficients and conductivities by 2% or less, with a coefficient's size taken as at least 86 μV/K and at most 500.", "The undoped crystal's own electrons and holes change the coefficient by 10 μV/K or more up to 10¹⁸ per cm³ at 900 K, and the second set's often at heavier doping and lower temperature too. Those values hang on the gap, and on giving electrons and holes the same relaxation time.", "The undoped values hang on the gap, and the coefficient above all on the assumption that electrons and holes have the same relaxation time. At 600 K they hold only for a perfect crystal, since a real one's defects can outnumber so few carriers. At 300 K so few carriers cross the gap that they aren't given.", "A null Seebeck coefficient at one doping is where the Fermi level would lie over 0.5 eV beyond the gap, which wasn't calculated.", "The highest power factor is sought among the dopings of 10¹⁷ to 10²¹ per cm³ that give the coefficient the carriers' own sign, and leave the Fermi level within 0.5 eV of the gap. At 600 and 900 K it is still rising at one of those limits. At 600 and 900 K its coefficient is under 100 μV/K in size, so the carriers' own conduction of heat would leave a poor thermoelectric."]}, "run_times": {"this_property": ["r²SCAN single point, 2 runs (10 atoms): 9 s (49 k-points) and 15 s (169 k-points) on 4 vCPUs (AMD EPYC).", "r²SCAN single point with band energies, 2 runs (10 atoms, 100 k-points): 14 s (bands at 7 k-points) and 27 s (bands at 55 k-points) on 4 vCPUs (AMD EPYC).", "r²SCAN+SOC single point with band energies, 16 runs (10 atoms, 100 k-points): from 18 s (bands at 16 k-points) to 3.0 min (bands at 110 k-points) on 16 vCPUs, summing to 21 min.", "Gaussian-process model of a hybrid's correction to the bands, 3 runs: 1 to 2 s each on 4 vCPUs (AMD EPYC), summing to 5 s.", "HSE06+SOC single point with band energies, 2 runs (10 atoms, 16 k-points, light settings): 5.8 min (bands at 12 k-points) and 6.7 min (bands at 18 k-points) on 16 vCPUs (AMD EPYC).", "BoltzTraP2, band interpolation and Boltzmann transport, 3 runs (10 atoms, 26 bands): from 50 s to 82 s (both of those: 1,148 irreducible k-points) on 4 vCPUs, summing to 3.3 min.", "Together these used 9.3 vCPU-hours."]}}